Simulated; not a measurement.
{"formula": "V11Mo", "space_group": "Immm", "property": "magnetic ground state among collinear orders", "method": {"name": "r²SCAN", "program": "dft", "known_error": "On metals of V to Ni other than oxides and halides in our tests, it told rightly whether a magnet has a net moment or is an antiferromagnet in 82 of 96, made strong magnets' net moments 14% too large on average, and gave moments to 13 of 22 that have no magnetic order. Its competing phases and elements may have used any of our builds. Put on one zero, their energies agreed within 0.13 meV per atom in nine of ten, but about one magnetic run in fifty ended in another state."}, "notes": ["The moments are spins alone, and a site's is that within a sphere whose radius is about 0.4 of its atom's shortest bond.", "A label such as V1 counts that element's sites, in the structure's order.", "The polarisation is averaged over about 0.1 eV.", "Moments that are too large can reverse the polarisation's sign, as they do in iron.", "In our tests r²SCAN made most magnetic metals' net moments too large, a few by over half. A weak moment can be several times too large, and even a large one may not be real."], "caution": "Some of these results are doubtful; see the notes after them.", "values": {"magnetic_order": "ferrimagnetic", "kind_of_order_is_decided_in_this_method": true, "net_moment_μB_per_formula_unit": 1.03, "magnetisation_T": 0.074, "site_moments_μB": {"V1": -0.64, "V2": 0.35, "V3": -0.5, "V4": 0.89, "Mo": -0.07}, "spin_polarisation_at_fermi_level_percent": 10, "list_of_orders": [{"order": "the ground state's order (spins opposed in all of the V1–V2 pairs at 2.60 Å)", "energy_meV_per_magnetic_atom": 0}, {"order": "no moments", "energy_meV_per_magnetic_atom": 6.3}]}, "structure": {"cell": {"a": 4.23, "b": 6.016, "c": 12.781}, "sites": [["V", "2a", 0, 0, 0], ["V", "4h", 0, 0.2487, 0.5], ["V", "4i", 0, 0, 0.3282], ["V", "4j", 0.5, 0, 0.1668], ["V", "8l", 0, 0.2505, 0.1665], ["Mo", "2d", 0.5, 0, 0.5]], "relaxed_in": "r²SCAN", "starting_structure": "a guess, made by putting other elements into another crystal's structure, and relaxing or resizing it with learned potentials"}, "ground_state": {"method": "r²SCAN", "program": "dft", "energy_above_hull_meV_per_atom": 14}, "notes_on_the_results": {"notes": ["By their coarse meshes of k-points, the list's energies can be several meV off.", "Spins are opposed in all of the V3–V4 pairs at 2.95 Å and in all of the V1–V4 pairs at 3.00 Å. DFT often gives a metal weak moments that the real one lacks, so this one's may not be real.", "This is the lowest state found from 16 collinear starts. The list's distances and energies, per magnetic atom, are from rougher runs with fewer k-points, on the structure relaxed from parallel spins. Some spins of a parallel start turned over by themselves, so there is no relaxed parallel state to compare with. The atoms that count as magnetic here are 5/11 of the V."]}}